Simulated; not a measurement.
{"film": "amorphous In–Ga–Zn oxide (In:Ga:Zn = 1:1:4)", "defect": "one added O", "series": "Added O atoms in amorphous In–Ga–Zn oxide (In:Ga:Zn = 1:1:4), from site to site", "method": "Plane-wave PAW DFT in our DFT code, at the one k-point (¼, ¼, ¼) and at the film's own fixed lattice. r²SCAN found the structures, with the middle of a smooth cutoff at 330 eV in the searches and then at 540 eV. HSE06, DD-PBE0 and HISS are single points at those structures, at 510 eV. DD-PBE0 has 1/ε∞ = 0.272 of exact exchange, by the film's calculated ε∞, and HISS is a double range-separated hybrid. An even number of electrons was relaxed without spin, and then tested for a lower magnetic state in r²SCAN, but in the hybrids only at a peroxide's saddles with a narrow gap. \"HSE06, relaxed\" is no single point, but has each structure converged again in HSE06. At each charge DFT relaxed starting structures about the site. Where a first round of those gave a form of the wanted sort, with an even number of electrons, a learned potential proposed more. The lowest form of that sort was taken, which needn't be the lowest in the cell. Where hops were searched, it then settled, step by step, into any lower minimum that it reaches with its charge kept, either over less than 0.2 eV or, if that minimum is no hop away, by a way no higher than its lowest hop. The film wasn't annealed about it. At −2 the added O is an oxide ion like the rest, and is taken to be the one that is left over when all O are matched to the perfect film's sites by the least movement. At 0 two O are bonded, as a peroxide. The first starts lay within about 3.5 Å of the chosen O, and were followed wherever they relaxed to. The charge −1, which has one hole within 4.2 Å of the added O, was searched from their forms. A single hole counts as trapped if two atoms have at least 0.45 of its spin in r²SCAN, by Hirshfeld's moments. r²SCAN tends to spread a hole, and to distort the film too little about it. It may find none where a hybrid would, and the hybrids' single points may bind one too weakly. That, or a missed form, would make the correlation energy U too low. So a hole was also relaxed in HSE06 directly, with the metals pushed back from one O near the defect, and the spin set there. It began from r²SCAN's lowest minimum, or from the form with no hole, and r²SCAN's starts may include its result. In \"HSE06, relaxed\", levels and comparisons between sites take the lower of the two forms, unless that hole went over 4.2 Å away. Where it's over 0.1 eV the lower, those comparisons leave out the other methods' values that involve this charge, as a film's means always do. They leave out those values in every method where HSE06's hole didn't stay at the defect, and r²SCAN's lies over 0.2 eV above one that spread or went elsewhere. A hop moves the defect by over 1.5 Å, or changes which anions are bonded to each other. It keeps its charge all the way, and in r²SCAN has a barrier back of at least 0.15 eV. Ways on which the charge leaves for a band weren't aimed at, and don't count. An oxide ion often moves by pushing on the next, so any O within 3 Å of it may make that move. But where the spare's own place moves no more than 1.5 Å, it's called a rearrangement, and isn't ranked among the ion's hops. A peroxide's paths were searched without spin, so a lower one on which its two holes part would be missed. A hop's barrier is r²SCAN's highest saddle over the start, with no zero-point energy or correction for images. Where it has several, those within 0.1 eV of that one were tested too, and some lower ones, as where its prefactor is large. So was every saddle at which a peroxide's bond is over 1.6 Å long, or shared with a third O, as the hybrids raise those. Its rate adds the waiting time over any of them that lengthens the wait by a quarter or more in some method. An untested one may still be the slowest. A rate is along that one way, and counts no time in any minimum but the start. A hop's end may fall further. A single hop may be undone, so these aren't the activation energies of diffusion. Climbing-image nudged elastic bands (NEBs) ran towards the likeliest neighbouring minima. A saddle was sought at each hump, and any that converged was relaxed down both sides, until saddles, or NEBs with no hump, joined the two ends, or a few rounds had run. The lowest hops found are given, with each sort of end in turn. Rates are from harmonic transition-state theory with quantum modes and no thermal expansion, times Skodje and Truhlar's tunnelling factor for a parabolic barrier. A prefactor is one saddle's rate divided by exp(−barrier/kT), so it includes the zero-point energy, which the barrier leaves out. Every method's rate has r²SCAN's prefactor, in which any other mode within 15 cm⁻¹ of zero counts as 15. The modes are the whole cell's, at the lower cutoff. Structures and charges are r²SCAN's. A way that was still unjoined after a few rounds of NEBs was dropped, unless those put it under every joined hop, in which case more were run. In, Ga and Zn count as bonded to O, F or N within 2.65, 2.35 and 2.5 Å, and to Cl within 0.35 more. Two anions are bonded within 2.1 Å, or 2.3 with Cl. A metal's count of O leaves out an added O₂. Its bond to O is broken or made if it passes that length by 0.15 Å on both sides.", "film's_making": "The film is modelled by 6 cubic, periodic and stoichiometric cells of 156 atoms, with no surface and no hydrogen of their own. A learned potential cooled each from a melt, at 10 K/ps from 1,900 to 700 K, at no pressure. 2 more of this film's cells were dropped for beginning to crystallise. r²SCAN relaxed the cells to zero pressure, though a cube keeps a shear stress of about 1 GPa, and aged them: it put a vacancy (neutral, and +2) or a proton at each O, or a hydride beside each metal atom, relaxed, undid that and relaxed again, and kept any form that was over 0.04 eV lower with no O–O or metal–metal bond. A wider search can still find lower ones. A sputtered or ALD film isn't made so, and its structure may differ.", "known_errors": "At 14 sites of seven such defects in two compositions, r²SCAN's search was repeated with about twice the starts and paths. Two, of F and Cl in an O's place, found lower starts and hadn't ended. Of the others' 14 lowest barriers, eight stayed within 0.05 eV, and six fell, by 3 to 23%, so a lower hop is often missed. Converged again in cells four times as large, in r²SCAN at the lower cutoff, 13 barriers moved by 0.06 eV (root mean square; 4% of their mean), and one of them by about 20%. Another, which moves 26 atoms, didn't converge there. At the same structures, 94 r²SCAN barriers, none of them O₂'s, differed in VASP by 0.05 eV (root mean square; 4% of their mean), and the oxide ion's by 9%. Against the RPA at the same structures, 131 barriers of F, Cl, N₂ and the oxide ion differed by 8% in r²SCAN, 4% in HSE06, 5% in DD-PBE0 and 14% in HISS (root mean squares, over their mean of 1.3 eV). But 31 of a peroxide were on average 5% under the RPA's in r²SCAN, and 28% over it in HSE06, 33% in DD-PBE0 and 55% in HISS. These defects' prefactors weren't tested, and nor was the harmonic approximation.", "lab_check": "We know of no measured barrier or rate that is surely this defect's, so these values are unchecked.", "cell": {"atoms": "In12 Ga12 Zn48 O84", "side_Å": 12.51, "film's_density_g/cm³": 5.7}, "site": "cell 6, site 118, an O that was chosen at random, apart from its cell's others", "charges": [{"charge": "−2", "start": {"it_is": "an oxide ion", "its_anions": [{"atom": "O", "its_metals_(and_how_many_O_each_has)": "Ga at 1.86 Å (4 O), Zn at 1.92 Å (4 O), Zn at 1.95 Å (5 O)", "Bader_charge_e": -1.3}]}, "other_charges'_lowest_forms,_with_electrons_at_the_conduction_edge": {"0": {"away_Å": 5.6, "over_this_start,_with_that_move_but_no_barrier_eV": {"r²SCAN": 1.17, "HSE06": 1.53, "DD-PBE0": 2.28, "HISS": 2.14, "HSE06, relaxed": 1.63}}, "−1": {"away_Å": 0.2, "over_this_start,_with_that_move_but_no_barrier_eV": {"r²SCAN": 0.87, "HSE06": 1.6, "DD-PBE0": 2.05, "HISS": 2.31, "HSE06, relaxed": 1.48}}}, "search": "22 relaxations at neighbouring places, 19 NEBs and 22 saddles, some of which may be the same", "hops": [{"hop": "the spare oxide ion moves on", "the_spare's_place_moves,_whichever_O_takes_it,_by_Å": 2.21, "saddles_on_the_way": 3, "film's_change": {"furthest_move": "O by 2.21 Å", "move_over_0.5_Å": "6 O, 4 Zn, 1 Ga and 2 In", "bonds_broken": "1 In–O and 5 Zn–O", "bonds_made": "3 In–O, 1 Ga–O and 5 Zn–O"}, "saddle": {"its_unstable_mode_moves_most": "O", "moving_O's_metals": "Ga at 1.85 Å (4 O), In at 2.17 Å (6 O)", "atoms_within_3.5_Å_of_the_moving_O_xyz": "O 0.00 0.00 0.00; Ga -1.09 -0.10 1.50; In 1.34 1.45 0.90; Zn -0.90 1.63 -1.74; Zn 1.10 -2.24 -0.93; O -0.23 1.37 2.34; O 0.71 2.50 -0.98; O 0.33 -1.49 -2.46; O 2.26 -0.50 1.81; O -0.71 -1.81 2.22; O -2.84 -0.21 1.06; Ga 1.13 -1.95 2.16; O -2.29 0.06 -2.34; O 3.14 1.29 -0.38; Zn -3.34 -0.21 -0.76", "imaginary_wavenumber_cm⁻¹": 111}, "end": {"it_is": "an oxide ion", "its_anions": [{"atom": "O", "its_metals_(and_how_many_O_each_has)": "Ga at 1.97 Å (5 O), Ga at 2.05 Å (5 O), Zn at 2.24 Å (5 O), In at 2.25 Å (6 O)", "Bader_charge_e": -1.32}]}, "end_over_the_start_eV": {"r²SCAN": 0.1, "HSE06": 0.1, "DD-PBE0": 0.09, "HISS": 0.12, "HSE06, relaxed": 0.11}, "barrier_eV": {"r²SCAN": 0.4, "HSE06": 0.38, "DD-PBE0": 0.37, "HISS": 0.39, "HSE06, relaxed": 0.4}, "barrier's_range_across_methods": {"eV": 0.03, "percent_of_their_mean": 7}, "zero-point_change_eV": -0.02, "other_saddles_that_slow_it": [{"over_r²SCAN's_highest_eV": {"r²SCAN": -0.03, "HSE06": -0.01, "DD-PBE0": -0.01, "HISS": -0.04}, "imaginary_wavenumber_cm⁻¹": 134, "zero-point_change_eV": -0.01, "prefactor_THz": {"100 °C": 4.4, "250 °C": 4.4, "400 °C": 4.4}}], "rates": {"100 °C": {"prefactor_THz": 12.0, "log10_of_the_rate_per_second": {"r²SCAN": 7.4, "HSE06": 7.4, "DD-PBE0": 7.5, "HISS": 7.6, "HSE06, relaxed": 7.1}, "range_in_decades": 0.4}, "250 °C": {"prefactor_THz": 12.0, "log10_of_the_rate_per_second": {"r²SCAN": 8.9, "HSE06": 8.9, "DD-PBE0": 9.0, "HISS": 9.0, "HSE06, relaxed": 8.7}, "range_in_decades": 0.3}, "400 °C": {"prefactor_THz": 11.0, "log10_of_the_rate_per_second": {"r²SCAN": 9.7, "HSE06": 9.7, "DD-PBE0": 9.8, "HISS": 9.8, "HSE06, relaxed": 9.5}, "range_in_decades": 0.3}}, "notes": ["Its rates count the other saddle given too, while the barrier and the prefactor beside them are those of r²SCAN's highest alone. A height over it is from single points at both saddles, as the search left them, with spin tested only at a narrow gap. Relaxed HSE06 takes HSE06's.", "Much of the cell rearranges on the way, so its barrier and prefactor may depend strongly on the cell's size."]}, {"hop": "the spare oxide ion moves on", "the_spare's_place_moves,_whichever_O_takes_it,_by_Å": 2.02, "saddles_on_the_way": 1, "film's_change": {"furthest_move": "O by 2.02 Å", "move_over_0.5_Å": "5 O, 2 Ga and 2 In", "bonds_broken": "1 In–O and 2 Zn–O", "bonds_made": "2 In–O, 1 Ga–O and 3 Zn–O"}, "saddle": {"its_unstable_mode_moves_most": "O", "moving_O's_metals": "Ga at 1.83 Å (4 O), Ga at 2.03 Å (5 O), Zn at 2.06 Å (5 O)", "atoms_within_3.5_Å_of_the_moving_O_xyz": "O 0.00 0.00 0.00; Ga -0.07 0.28 1.81; Ga -0.01 -0.51 -1.96; Zn -1.95 0.62 -0.25; O -1.09 1.07 -2.03; O 1.83 -0.60 -1.79; O -1.91 0.27 1.80; Zn 0.26 2.56 -1.24; O -1.02 -2.14 -1.88; O 0.50 -1.22 2.74; Zn 2.51 -1.71 -0.45; O 0.76 1.84 2.36; O -3.15 -1.00 -0.26", "imaginary_wavenumber_cm⁻¹": 94}, "end": {"it_is": "an oxide ion", "its_anions": [{"atom": "O", "its_metals_(and_how_many_O_each_has)": "Ga at 1.87 Å (4 O), Ga at 2.02 Å (5 O), In at 2.33 Å (6 O), Zn at 2.40 Å (5 O)", "Bader_charge_e": -1.33}]}, "end_over_the_start_eV": {"r²SCAN": 0.53, "HSE06": 0.58, "DD-PBE0": 0.6, "HISS": 0.78, "HSE06, relaxed": 0.59}, "barrier_eV": {"r²SCAN": 0.85, "HSE06": 0.91, "DD-PBE0": 0.92, "HISS": 1.06, "HSE06, relaxed": 0.92}, "barrier's_range_across_methods": {"eV": 0.21, "percent_of_their_mean": 23}, "zero-point_change_eV": -0.04, "rates": {"100 °C": {"prefactor_THz": 2.7, "log10_of_the_rate_per_second": {"r²SCAN": 0.9, "HSE06": 0.2, "DD-PBE0": 0.0, "HISS": -1.9, "HSE06, relaxed": 0.0}, "range_in_decades": 2.8}, "250 °C": {"prefactor_THz": 2.3, "log10_of_the_rate_per_second": {"r²SCAN": 4.1, "HSE06": 3.6, "DD-PBE0": 3.5, "HISS": 2.1, "HSE06, relaxed": 3.5}, "range_in_decades": 2.0}, "400 °C": {"prefactor_THz": 2.1, "log10_of_the_rate_per_second": {"r²SCAN": 5.9, "HSE06": 5.5, "DD-PBE0": 5.4, "HISS": 4.4, "HSE06, relaxed": 5.4}, "range_in_decades": 1.6}}}], "barriers_of_the_other_hops_that_were_found,_in_r²SCAN_at_the_lower_cutoff_eV": [1.07, 1.24, 1.25], "notes": ["r²SCAN's search also met a minimum 0.18 eV under the start, with the defect 4.8 Å away and 10 of the atoms moved by over 0.5 Å."]}, {"charge": "0", "start": {"it_is": "a peroxide ion", "bonds": ["O–O at 1.467 Å"], "its_anions": [{"atom": "O", "its_metals_(and_how_many_O_each_has)": "Zn at 1.94 Å (5 O), Zn at 2.02 Å (4 O), Zn at 2.26 Å (5 O)", "Bader_charge_e": -0.68}, {"atom": "O", "its_metals_(and_how_many_O_each_has)": "In at 2.11 Å (6 O), In at 2.19 Å (5 O)", "Bader_charge_e": -0.71}]}, "other_charges'_lowest_forms,_with_electrons_at_the_conduction_edge": {"−1": {"away_Å": 5.7, "over_this_start,_with_that_move_but_no_barrier_eV": {"r²SCAN": -0.3, "HSE06": 0.06, "DD-PBE0": -0.22, "HISS": 0.17, "HSE06, relaxed": -0.15}}, "−2": {"away_Å": 5.6, "over_this_start,_with_that_move_but_no_barrier_eV": {"r²SCAN": -1.17, "HSE06": -1.53, "DD-PBE0": -2.28, "HISS": -2.14, "HSE06, relaxed": -1.63}}}, "search": "36 relaxations at neighbouring places, 19 NEBs and 22 saddles, some of which may be the same", "hops": [{"hop": "the O–O bond passes to another pair of O", "saddles_on_the_way": 1, "film's_change": {"furthest_move": "O by 1.68 Å", "move_over_0.5_Å": "2 O and 1 Zn", "bonds_broken": "1 Zn–O", "bonds_made": "2 Zn–O"}, "saddle": {"its_unstable_mode_moves_most": "O", "bonds": ["O–O at 1.926 Å"], "its_anions": [{"atom": "O", "its_metals_(and_how_many_O_each_has)": "Ga at 1.88 Å (4 O), Zn at 1.98 Å (4 O), Zn at 2.16 Å (5 O)", "Bader_charge_e": -1.02}, {"atom": "O", "its_metals_(and_how_many_O_each_has)": "Zn at 1.92 Å (5 O), Zn at 2.03 Å (5 O), Zn at 2.10 Å (5 O)", "Bader_charge_e": -0.69}], "moving_O's_metals": "Zn at 1.92 Å (5 O), Zn at 2.03 Å (5 O), Zn at 2.10 Å (5 O)", "atoms_within_3.5_Å_of_the_moving_O_xyz": "O 0.00 0.00 0.00; Zn 0.23 -1.87 -0.37; O 0.77 0.31 1.74; Zn 0.79 1.85 0.22; Zn -1.86 0.65 -0.73; O -0.37 0.06 -2.08; O -1.14 2.42 -0.32; O 2.02 1.60 -1.25; Zn 1.95 -1.29 1.74; O 2.41 -1.72 -0.08; O -1.97 -2.22 -0.56; O -3.12 0.00 0.71; O 0.58 -2.96 1.32; O 0.29 -2.59 -2.18; In 3.17 -0.24 -1.33; Ga -2.80 -1.77 1.06", "imaginary_wavenumber_cm⁻¹": 311}, "end": {"it_is": "a peroxide ion", "bonds": ["O–O at 1.480 Å"], "its_anions": [{"atom": "O", "its_metals_(and_how_many_O_each_has)": "Ga at 1.89 Å (4 O), Zn at 2.02 Å (4 O)", "Bader_charge_e": -0.73}, {"atom": "O", "its_metals_(and_how_many_O_each_has)": "Zn at 1.98 Å (4 O), Zn at 2.07 Å (6 O)", "Bader_charge_e": -0.69}]}, "end_over_the_start_eV": {"r²SCAN": 0.39, "HSE06": 0.45, "DD-PBE0": 0.48, "HISS": 0.66, "HSE06, relaxed": 0.45}, "barrier_eV": {"r²SCAN": 1.29, "HSE06": 1.81, "DD-PBE0": 1.89, "HISS": 2.27, "HSE06, relaxed": 1.79}, "barrier's_range_across_methods": {"eV": 0.98, "percent_of_their_mean": 54}, "zero-point_change_eV": -0.09, "rates": {"100 °C": {"prefactor_THz": 100.0, "log10_of_the_rate_per_second": {"r²SCAN": -3.4, "HSE06": -10.4, "DD-PBE0": -11.5, "HISS": -16.7, "HSE06, relaxed": -10.2}, "range_in_decades": 13.3}, "250 °C": {"prefactor_THz": 66.0, "log10_of_the_rate_per_second": {"r²SCAN": 1.4, "HSE06": -3.6, "DD-PBE0": -4.4, "HISS": -8.1, "HSE06, relaxed": -3.4}, "range_in_decades": 9.5}, "400 °C": {"prefactor_THz": 55.0, "log10_of_the_rate_per_second": {"r²SCAN": 4.1, "HSE06": 0.2, "DD-PBE0": -0.4, "HISS": -3.3, "HSE06, relaxed": 0.3}, "range_in_decades": 7.4}}, "notes": ["At the saddle, in HISS, it's at least partly spin-polarised, though the structure was found without spin."]}], "barriers_of_the_other_hops_that_were_found,_in_r²SCAN_at_the_lower_cutoff_eV": [1.47, 1.49, 1.65, 2.72], "notes": ["In r²SCAN, HSE06, DD-PBE0, HISS and relaxed HSE06, another charge's lowest form lies under the top of every hop that was found, so it may sooner change its charge in a film that has free electrons. Doing so in place may take more."]}], "note_on_the_runs": "A run of rough relaxations has up to four, with the time of all and the steps of the longest.", "run_times": ["rough r²SCAN relaxations of a search, in our DFT code, 15 runs (157 atoms): 370 to 2,836 s each on 4 vCPUs (AMD EPYC, Intel Xeon).", "rough r²SCAN bands, with their saddles and descents, in our DFT code, 38 runs (157 atoms): 278 to 7,036 s each on 4 vCPUs (AMD EPYC, AMD EPYC 9755, Intel Xeon).", "r²SCAN saddle search and single point, in our DFT code, 3 runs (157 atoms): 397 to 421 s each on 8 vCPUs (AMD EPYC, Intel Xeon).", "single points in HSE06, DD-PBE0, HISS, with the search for lower states, in our DFT code, 6 runs (157 atoms): 36 to 237 s each on one H100.", "HSE06 saddle search and single point, in our DFT code, 3 runs (157 atoms): 27 to 36 s each on one H100.", "r²SCAN relaxation and single point, in our DFT code, 3 runs (157 atoms): 213 to 353 s each on 8 vCPUs (AMD EPYC, Intel Xeon).", "HSE06 relaxation and single point, in our DFT code, 3 runs (157 atoms): 20 to 21 s each on one H100.", "the whole cell's rough r²SCAN force constants, by finite differences, in our DFT code, 6 runs (157 atoms): 153 to 165 s each on one H100.", "single points in r²SCAN, HSE06, DD-PBE0, HISS, with the search for lower states, in our DFT code, 2 runs (157 atoms): 41 to 48 s each on one H100."]}